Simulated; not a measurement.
{"formula": "GeVS2", "space_group": "P6_3/mmc", "property": "plasma frequency and Fermi velocity", "method": {"name": "r²SCAN", "program": "The DFT code and BoltzTraP2 26.3.1", "known_error": "In our tests on 28 metals, its plasma frequencies missed the measured ones by 13% in the median and were mostly too high, most of all in the magnets Fe and FeSn, at 1.7 and 2.6 times the measured."}, "notes": ["BoltzTraP2 interpolated the bands from 805 irreducible k-points. The sums over the Fermi surface are at 300 K, without spin–orbit coupling. The plasma frequency is Drude's, unscreened. All electrons are taken to have one mean free path λ, which isn't calculated. Correlations that make electrons heavier are left out."], "structure": {"cell": {"a": 3.145, "c": 16.346}, "sites": [["Ge", "2a", 0, 0, 0], ["V", "2c", "1/3", "2/3", 0.25], ["S", "4e", 0, 0, 0.1608]], "relaxed_in": "r²SCAN", "starting_structure": "a guess, made by putting other elements into a structure that a learned potential had relaxed, and scaling its cell"}, "values": {"plasma_frequency_eV": 3.9, "rms_fermi_velocity_1e5_m_per_s": 6.33, "resistivity_times_mean_free_path_1e-16_ohm_m2": 24.0, "lowest_plasma_frequency_eV": 1.95, "highest_plasma_frequency_eV": 4.58, "resistivity_times_mean_free_path_along_best_axis_1e-16_ohm_m2": 18.4, "resistivity_times_mean_free_path_along_worst_axis_1e-16_ohm_m2": 60.5}, "ground_state": {"method": "r²SCAN", "program": "dft", "energy_above_hull_meV_per_atom": 176, "magnetic_order": "none"}, "notes_on_the_results": {"notes": ["The plasma frequency is 4.58 eV in the ab plane and 1.95 along c, with a root mean square of 3.90. On their own k-mesh, these sums have 0.25 states per eV and atom at the Fermi level.", "The resistivity times λ is 18.4 × 10⁻¹⁶ Ω m² in the ab plane and 60.5 along c, with a harmonic mean of 24.0."]}, "run_times": {"this_property": ["r²SCAN single point with band energies, 2 runs (8 atoms, 441 k-points): 10 s (bands at 54 k-points) and 15 s (bands at 144 k-points) on 4 vCPUs (AMD EPYC).", "r²SCAN single point with band energies, 5 runs (8 atoms, 441 k-points): from 8 s (bands at 340 k-points) to 13 s (bands at 320 k-points) on 16 vCPUs (AMD EPYC), summing to 57 s.", "BoltzTraP2, band interpolation and Boltzmann transport, 4 runs (8 atoms, 6 bands): from 12 s (54 irreducible k-points) to 23 s (805 irreducible k-points) on 4 vCPUs (Intel Xeon), summing to 67 s.", "Together these used 21 vCPU-minutes."]}}